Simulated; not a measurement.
{"reaction": "MoH2Cp2 + (CH3)2NNH2 → MoH(CH3N(CH3)NH)Cp2 + H2", "what": "Protolysis in the gas: the CH3N(CH3)NH of (CH3)2NNH2 takes the place of H on Mo, and that leaves with its H.", "abbreviations": {"Cp": "cyclopentadienyl, C5H5"}, "about": "One reaction of two uncharged molecules in the gas. The first is a precursor for atomic layer or chemical vapour deposition, a fragment of one or the product of its earlier exchanges, and the other a co-reactant, etchant, by-product or radical that it may meet. Such reactions run where doses overlap, and are only analogues of those on a surface. The reaction was listed by rule, so the same pair may react faster in another way, and its molecules may never have been made. Each is taken as a monomer, though some, such as BH3 and many of Al's, dimerise. Formulas show which atoms are joined, and no multiple bonds.", "method": {"program": "PySCF 2.15.1, in Gaussian basis sets with density fitting. Elements beyond Kr have scalar-relativistic core potentials, and lighter ones no relativity.", "search": "The learned potential OrbMol-v2 searched each molecule's shapes, conformers and spins. It sought the path from random guesses with the bonds half made, and by drawing the free molecules together, and followed each saddle down on both sides. Isomers of one complex are taken to interconvert freely.", "structures": "The lowest few forms of each molecule and the lowest path's saddles were relaxed in ωB97X-D3(BJ), in def2-TZVP with def2-SVP on C and H. So were that path's intermediates, and the reactants' complex and the deepest one where the potential binds them by over 34 kJ/mol, in one whole spin. That functional also gave the harmonic vibrations (by finite differences), the dipoles, the Mayer bond orders and the Hirshfeld charges, whose free atoms are spherical, spin-restricted Hartree–Fock ones.", "energies": "Single points on those structures in def2-TZVPD, with no counterpoise correction. ωB97M-V is the main method, and each molecule has the spin that is lowest in it. Open shells are unrestricted, and so is a singlet saddle, pair's complex or molecule with a partly filled d shell, where ωB97X-D3(BJ) finds that lower. Those states were tested for stability only in that functional, from which the others start. The d⁰ molecules of Cr, Ru and Os were tested too, unless a doubt says otherwise, but are taken as open shells only where all four functionals prefer that by 8 kJ/mol or more, since exact exchange favours it. Other singlet molecules are restricted and untested. r²SCAN has no exact exchange, and usually puts barriers too low. Spin–orbit coupling is left out, but for the levels of free O, OH and halogen atoms, which are from separate first-order PBE0 runs in our DFT code.", "thermal_terms": "Ideal gases at 1 bar, of rigid rotors with unscaled harmonic vibrations, each in one conformer. The entropy of modes under about 100 cm⁻¹ is damped by Grimme's formula. All the methods share these terms.", "rates": "Transition-state theory from the free reactants over each saddle, with Eckart's tunnelling. That is in series with their meeting, as hard spheres 5 Å across, and with the products' parting, by detailed balance with such a meeting (or for a single product, with its falling apart at kT/h). They're forward rates, in the limit of high pressure, with any complex in a steady state. An error of 10 kJ/mol changes one eightfold at 300 °C. The shared entropies' error can be tenfold too, and isn't in the spread."}, "known_errors": ["Against measurements on small molecules, ωB97M-V missed three of our five marks. Its reaction enthalpies are off by 7 kJ/mol on average (8%) in 27 cases with no transition metal, which passed, and by 20 (24%) in 14 with one, which missed. Its 16 rates of abstraction are off threefold on average, which passed. Its 12 other rates are off twentyfold, and their changes between like cases by 106%, which missed. The worst are its only two of transition metals: Ti(NMe2)4 with NH3 is ten million times too slow, for no known reason, and Fe(CO)4 with H2, which changes spin, 20,000 times too fast. Its 20 activation energies are off by 7 kJ/mol (42%), which missed. In that order CCSD(T), which lacks that Ti case, is off by 6%, 16%, elevenfold, eightfold and 21%. Four more cases have no calculated rate. Nearly all the rates are of silanes and germanes, and none is of Mo, W, Ru, Rh or Ir, nor of an exchange between centres, a silylation, an addition to an oxo or a transfer of O.", "In 47 random cases with a rate, most of them small, a separate search from other random starts gave one over ten times higher in 1 (2%), by 300,000 times, and over ten times lower in 2.", "DFT refines only the potential's lowest saddle for a stage, unless that fails. "], "molecules": {"MoH2Cp2": {"spin": "singlet", "reacting_bonds": ["Mo–H 1.67 Å, order 0.84"], "charges_e": ["Mo +0.35"], "dipole_D": 1.38, "symmetry_number": 2}, "(CH3)2NNH2": {"spin": "singlet", "reacting_bonds": ["H–N 1.01 Å, order 0.99"], "dipole_D": 1.7, "symmetry_number": 1}, "MoH(CH3N(CH3)NH)Cp2": {"spin": "singlet", "reacting_bonds": ["Mo–N 2.09 Å, order 0.93; summed over that group's 2 donor atoms, 0.96"], "charges_e": ["Mo +0.47"], "dipole_D": 1.73, "symmetry_number": 1}, "H2": {"spin": "singlet", "reacting_bonds": ["H–H 0.76 Å, order 1.00"], "dipole_D": 0.0, "symmetry_number": 2}}, "reaction_enthalpy_at_298_K_kJ_mol": {"ωB97M-V": 58.9, "PW6B95-D3(BJ)": 53.3, "PBE0-D3(BJ)": 64.3, "r²SCAN-D4": 46.9, "range": "17.4 kJ/mol, 31% of their mean size", "signs": "agree"}, "of_which_zero_point_kJ_mol": -19.7, "reaction_entropy_at_298_K_J_mol_K": -59.5, "ωB97M-V_reaction_free_energy_at_1_bar_kJ_mol": {"100 °C": 81.7, "200 °C": 87.9, "300 °C": 93.8, "400 °C": 99.5}, "paths": [{"whole_spin": "singlet", "tries": 232, "path": "The lowest found. A lower one may exist.", "stages": [{"saddle_between": "the reactants' complex and the products' complex, by descents in DFT", "imaginary_mode_cm-1": "593i", "enthalpy_over_the_free_reactants_at_298_K_kJ_mol": {"ωB97M-V": 258.0, "PW6B95-D3(BJ)": 254.8, "PBE0-D3(BJ)": 250.1, "r²SCAN-D4": 239.1, "range": "18.9 kJ/mol, 8% of their mean size", "signs": "agree"}, "of_which_zero_point_kJ_mol": -7.1, "entropy_at_298_K_J_mol_K": -181.2, "parting": ["Mo–H 2.42 Å, order 0.71", "H–N 1.08 Å, order 0.73"], "forming": ["Mo–N 2.22 Å, order 0.42; summed over that group's 2 donor atoms, 0.44", "H–H 1.43 Å, order 0.29"], "other_bonds_between_the_two": ["Mo–H 2.39 Å, order 0.16"], "charge_on_the_first_reactants_atoms_e": -0.08, "structure_Å": "Mo 0.00 0.00 0.00; C -0.37 -2.23 -0.26; H 0.42 -2.97 -0.19; C -1.25 -1.87 0.81; H -1.16 -2.21 1.84; C -2.15 -0.92 0.33; H -2.90 -0.39 0.91; C -1.84 -0.65 -1.04; H -2.40 0.01 -1.70; C -0.74 -1.50 -1.43; H -0.34 -1.62 -2.43; C 2.41 -0.13 1.29; H 2.56 -0.62 2.25; C 2.15 1.21 1.10; H 2.09 1.96 1.88; C 1.76 1.40 -0.30; H 1.62 2.37 -0.78; C 1.97 0.17 -0.99; H 2.00 0.02 -2.07; C 2.19 -0.81 0.02; H 2.41 -1.86 -0.16; H -0.21 0.01 2.41; H -0.23 0.86 -1.39; C -2.94 2.88 1.72; H -3.95 3.20 1.45; H -2.34 3.78 1.98; H -3.00 2.23 2.61; N -2.35 2.13 0.62; C -2.27 2.94 -0.59; H -1.67 3.87 -0.43; H -3.28 3.23 -0.91; H -1.79 2.35 -1.38; N -1.06 1.68 0.98; H -0.43 2.48 1.13; H -0.99 1.09 1.88"}]}], "rates": {"°C": [100, 200, 300, 400], "log10_rate_constant_cm3_per_molecule_and_s": {"ωB97M-V": [-52.0, -44.3, -39.2, -35.6], "PW6B95-D3(BJ)": [-51.5, -43.9, -38.9, -35.4], "PBE0-D3(BJ)": [-50.9, -43.4, -38.5, -35.0], "r²SCAN-D4": [-49.3, -42.2, -37.5, -34.1], "range": [2.7, 2.1, 1.7, 1.5]}, "ωB97M-V_log10_chance_per_collision": [-42.5, -34.8, -29.8, -26.2], "ωB97M-V_limited_at_300_°C_by": "a saddle", "ωB97M-V_tunnelling_factor_at_the_highest_saddle": [1.3, 1.2, 1.1, 1.1]}, "run_times": ["search over shapes, conformers and spins, with the learned potential OrbMol-v2, 3 runs (2 to 23 atoms): 12 to 127 s each on 4 vCPUs (Intel Xeon).", "ωB97X-D3(BJ) relaxations and vibrations, and single points in four functionals, in PySCF (23 atoms): 2,501 s on 8 vCPUs (AMD EPYC).", "ωB97X-D3(BJ) relaxations and vibrations, and single points in four functionals, in PySCF, 2 runs (2 to 12 atoms): 8 to 291 s each on 4 vCPUs (AMD EPYC).", "search over shapes, conformers and spins, with the learned potential OrbMol-v2 (33 atoms): 426 s on 16 vCPUs (AMD EPYC).", "ωB97X-D3(BJ) relaxations and vibrations, and single points in four functionals, in PySCF (33 atoms): 7,700 s on 16 vCPUs (AMD EPYC).", "search for a reaction's path, with the learned potential OrbMol-v2, 2 runs (35 atoms): 3,539 to 3,607 s each on 16 vCPUs (AMD EPYC).", "ωB97X-D3(BJ) saddle search and vibrations, and single points in four functionals, in PySCF (35 atoms): 15,695 s on 16 vCPUs (AMD EPYC)."]}